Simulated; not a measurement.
{"formula": "TiNb3Mn8", "space_group": "Cm", "property": "Bader charges", "method": {"name": "r²SCAN, with Bader's analysis of the density", "program": "our DFT code", "known_error": "In our tests on over 100 crystals, our DFT code's and VASP's mean charges of an element differed by 0.01 e in the median, and by about 0.3 e at most, in perchlorates, where our DFT code's match a calculation with all the electrons."}, "notes": ["Sites are numbered by element in the order of the structure's list, and are given only where an element's atoms differ by 0.05 e or more.", "A Bader charge is not an oxidation state: in a salt it's usually smaller, and in an alloy it also counts how the atoms share the space.", "Our own script averages the atoms' charges, and gives any maximum of the density on a bond between two like atoms of a non-metal or metalloid to those atoms.", "Electrons between the atoms, as in an electride, count as an atom's unless the density has a maximum there.", "The remaining notes are on the crystal's structure and ground state.", "r²SCAN can give a metal moments that are too large, or that the real one lacks, and can choose the wrong order.", "r²SCAN's large moments on Mn made several metals' volumes over 5% too large in our tests."], "caution": "The crystal's structure or ground state is in some doubt; see the notes after the results.", "structure": {"cell": {"a": 8.546, "b": 5.044, "c": 8.096, "beta": 90.04}, "sites": [["Ti", "2a", 0, 0, 0], ["Nb", "2a", 0.0016, 0, 0.6267], ["Nb", "2a", 0.3316, 0, 0.1266], ["Nb", "2a", 0.333, 0, 0.4939], ["Mn", "2a", 0.511, 0, 0.8117], ["Mn", "2a", 0.6611, 0, 0.0657], ["Mn", "2a", 0.6663, 0, 0.5602], ["Mn", "2a", 0.856, 0, 0.3109], ["Mn", "4b", 0.0938, 0.2469, 0.313], ["Mn", "4b", 0.2696, 0.246, 0.814]], "relaxed_in": "r²SCAN", "starting_structure": "a guess, made by putting other elements into another crystal's structure, and relaxing or resizing it with learned potentials"}, "values": {"mean_charges_e": {"Ti": 1.25, "Nb": 0.62, "Mn": -0.39}, "charges_of_unlike_sites_e": {"Nb1": 0.62, "Nb2": 0.58, "Nb3": 0.65, "Mn1": -0.44, "Mn2": -0.43, "Mn3": -0.26, "Mn4": -0.38, "Mn5": -0.38, "Mn6": -0.41}, "mean_basin_volumes_Å3": {"Ti": 11.2, "Nb": 16.5, "Mn": 14.2}}, "ground_state": {"method": "r²SCAN", "program": "our DFT code", "energy_above_hull_meV_per_atom": 33, "magnetic_order": "ferrimagnetic", "kind_of_order_is_decided_in_this_method": false}, "notes_on_the_results": {"notes": ["The remaining notes are on the crystal's structure and ground state.", "The crystal's relaxation began in space group P3m1 with 12 atoms in the primitive cell, and didn't keep that symmetry.", "The magnetic order is undecided, since the runs disagree on how the lowest states rank.", "Against the structure on which the magnetic orders were first compared, the lowest one's relaxation strains the crystal by up to 3.1% and shifts atoms by up to 0.11 Å."]}, "run_times": {"this_property": ["Our DFT code, r²SCAN single point with Bader charges (12 atoms, 480 k-points, spin-polarised): 1.7 min on 16 vCPUs (AMD EPYC)."]}}